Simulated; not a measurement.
{"property": "how strain changes a point defect's energies", "host": "polar Hf0.5Zr0.5O2 with its cations ordered", "formula": "HfZrO4", "defect": "Pt on a site of Hf", "symbol": "Pt_Hf", "method": "Plane-wave PAW DFT, in a supercell of 144 sites with one k-point away from Γ, Gaussian smearing of 0.01 eV and no symmetry, at 0 K and without vibrations, dispersion or spin–orbit coupling. Each charge starts from its own lowest site, structure and spin, which a search of many sites, rebonded shapes and random moves had found in r²SCAN and HSE06, without strain. HSE06 relaxed the atoms to 0.005 eV/Å without strain, and to 0.01 at each strain of the series. DD-r²SCAN and r²SCAN each moved the atoms again, without strain. Each method has its own lattice and elastic constants, and its cutoff's middle is 510 eV in HSE06, 570 eV in DD-r²SCAN and 570 eV in r²SCAN. DD-r²SCAN is a dielectric-dependent global hybrid on r²SCAN, whose 20.5% of exact exchange is the inverse of r²SCAN's optical permittivity. Each relaxed cell was searched for lower electronic states, with an open shell's net spin held. A strained one starts from the unstrained structure and magnetic order, so another form may come lower under strain. Dipoles come from the stress less the perfect supercell's, averaged over the defect's own symmetry. Charged formation energies have Kumagai and Oba's correction, with r²SCAN's static permittivity and its slope in the strain. Their dipoles take the band edge's own slope, in place of the program's estimated offset.", "known_error": "Against measurements, and as a share of their mean size, HSE06 missed the volumes of 12 dopants in Si, Ge, GaAs and diamond by 20% on average, the pressure shifts of 16 levels in Si, Ge, GaAs and InP by 19%, and the traceless dipoles of 6 defects in Si and diamond by 26%, with every clear sign right. Most of those levels' shifts are largely the band's own. No other host was checked, and so no oxide or nitride.", "definitions": "Strain and stress are positive in tension. The conventional cell's a lies along x and its b in the plane of x and y, and tensors are listed as xx, yy, zz, yz, xz and xy. The elastic dipole is minus the formation energy's slope in the strain, with the atoms' chemical potentials fixed. The relaxation volume is that energy's slope in the pressure, where 1 Å³ is 6.24 meV/GPa. It's the crystal's change of volume at a fixed number of sites. An atom's listed neighbours are only its nearest, and may leave out bonds that are over about a tenth longer. A charged defect's values depend on where its electrons go, and have the Fermi level tied to the valence band's top unless they name the conduction band. Where a strain splits either edge, dipoles and slopes take its mean, while the series takes the highest valence state and the lowest conduction one. Under biaxial strain the crystal is a film on the named plane with a free face, and under uniaxial stress a bar along the named direction with free sides, both by linear elasticity. The values hold only for the printed form and its copies under the host's symmetry. Any form on an unlike site or along an unlike bond wasn't strained, though it can lie close in energy and have slopes of the other sign.", "notes": ["By the search it can also take the charge -6, -4 and -2, at which it wasn't strained.", "All the methods share a supercell and k-point that needn't have the host's symmetry. Where an unpaired electron has nearly equal orbitals to choose from, that can pick one or turn the dipole."], "host_crystal": {"space_group": "Pc", "a_b_c_Å": {"HSE06": [5.256, 5.046, 5.072], "DD-r²SCAN": [5.242, 5.034, 5.059], "r²SCAN": [5.265, 5.051, 5.078]}, "β_in_HSE06_degrees": 90.2, "volume_per_atom_Å3": {"HSE06": 11.21, "DD-r²SCAN": 11.13, "r²SCAN": 11.25}, "bulk_modulus_GPa": {"HSE06": 215, "DD-r²SCAN": 227, "r²SCAN": 214}, "elastic_constants_in_HSE06_GPa": {"C11": 370, "C12": 141, "C13": 105, "C22": 415, "C23": 132, "C25": 3, "C33": 406, "C35": 3, "C44": 95, "C46": -2, "C55": 88, "C66": 130}, "band_gap_eV": {"HSE06": 5.63, "DD-r²SCAN": 6.36, "r²SCAN": 4.47}, "gap_under_pressure_meV_per_GPa": {"HSE06": 10.9, "DD-r²SCAN": 13.5, "r²SCAN": 13.0}, "dipole_to_add_per_unit_charge_for_the_conduction_band_in_HSE06_eV": [-0.3, 3.6, 4.3, 0.0, 0.6, 0.0]}, "states": [{"charge": 1, "net_spin_μB": 1, "structure_in_HSE06": {"point_group_within_0.04_Å": "1", "in_words": "One Pt has 6 O at 1.92 to 2.05 Å, and lies 0.36 Å from a site of Hf, which in the perfect crystal has 7 neighbours at a mean 2.15 Å. The host's other largest moves are O by 0.33 Å and O by 0.31 Å. The largest moments, in μB, are 0.56 on O and 0.29 on Pt.", "nearest_atoms_Å": ["Pt 0.00 0.00 0.00", "O -1.03 1.36 -0.87", "O 0.20 0.93 1.73", "O 1.52 0.94 -0.85", "O 1.03 -1.34 1.04", "O 0.62 -1.28 -1.45", "O -1.52 -1.02 0.92", "O -2.07 -1.24 -1.65"]}, "Bader_charges_and_volumes_in_HSE06": "Pt +1.82 e and 11.9 Å³; the perfect host's Hf +2.78 e and 9.7 Å³; the perfect host's O -1.38 e and 11.9 Å³; the perfect host's Zr +2.74 e and 9.8 Å³", "elastic_dipole_eV": {"HSE06": [8.9, -1.9, 3.2, 3.9, 2.9, 0.9], "DD-r²SCAN": [8.4, -2.1, 3.5, 3.8, 2.8, 0.7], "r²SCAN": [8.1, -1.3, 2.1, 3.7, 2.8, 1.6]}, "relaxation_volume_Å3": {"HSE06": 2.9, "DD-r²SCAN": 2.5, "r²SCAN": 2.4}, "relaxation_volume_with_the_Fermi_level_at_the_conduction_band_Å3": {"HSE06": 4.6, "DD-r²SCAN": 4.7, "r²SCAN": 4.5}, "slopes_of_the_formation_energy": {"meV_per_%_of_biaxial_strain": {"(0 0 1)": {"HSE06": -50, "DD-r²SCAN": -41, "r²SCAN": -55}}, "meV_per_%_of_strain_under_uniaxial_stress": {"[1 0 0]": {"HSE06": -89, "DD-r²SCAN": -84, "r²SCAN": -82}}}}, {"charge": 0, "net_spin_μB": 0, "structure_in_HSE06": {"point_group_within_0.1_Å": "1", "in_words": "One Pt has 6 O at 1.98 to 2.08 Å, and lies 0.36 Å from a site of Hf, which in the perfect crystal has 7 neighbours at a mean 2.15 Å. The host's other largest moves are O by 0.34 Å.", "nearest_atoms_Å": ["Pt 0.00 0.00 0.00", "O 1.52 0.94 -0.87", "O 0.20 0.94 1.73", "O 1.02 -1.37 1.03", "O -1.07 1.51 -0.90", "O -1.53 -1.03 0.92", "O 0.65 -1.30 -1.49", "O -2.06 -1.27 -1.65"]}, "Bader_charges_and_volumes_in_HSE06": "Pt +1.68 e and 12.5 Å³", "elastic_dipole_eV": {"HSE06": [4.8, -0.3, 2.9, 4.5, 2.6, 2.5], "DD-r²SCAN": [4.2, -0.4, 2.6, 4.5, 2.6, 2.5], "r²SCAN": [4.3, 0.3, 3.0, 4.2, 2.2, 2.4]}, "relaxation_volume_Å3": {"HSE06": 2.0, "DD-r²SCAN": 1.6, "r²SCAN": 2.0}, "slopes_of_the_formation_energy": {"meV_per_%_of_biaxial_strain": {"(0 0 1)": {"HSE06": -28, "DD-r²SCAN": -22, "r²SCAN": -28}}, "meV_per_%_of_strain_under_uniaxial_stress": {"[1 0 0]": {"HSE06": -44, "DD-r²SCAN": -39, "r²SCAN": -38}}}}, {"charge": -1, "net_spin_μB": 1, "structure_in_HSE06": {"point_group_within_0.04_Å": "1", "in_words": "One Pt has 5 O at 2.02 to 2.19 Å, and lies 0.32 Å from a site of Hf, which in the perfect crystal has 7 neighbours at a mean 2.15 Å. The host's other largest moves are O by 0.43 Å and O by 0.30 Å. The largest moments, in μB, are 0.65 on Pt and 0.19 on O.", "nearest_atoms_Å": ["Pt 0.00 0.00 0.00", "O -0.99 1.51 -0.91", "O 1.59 0.84 -0.94", "O 1.10 -1.45 0.98", "O -1.50 -1.07 0.95", "O 0.40 0.82 2.00", "O 1.11 -1.73 -1.63"]}, "Bader_charges_and_volumes_in_HSE06": "Pt +1.36 e and 14.5 Å³", "elastic_dipole_eV": {"HSE06": [0.3, 0.8, 5.6, 4.9, 1.3, -1.0], "DD-r²SCAN": [0.5, 0.7, 5.6, 4.9, 1.3, -1.2], "r²SCAN": [0.5, 0.8, 5.7, 4.5, 1.1, -1.1]}, "relaxation_volume_Å3": {"HSE06": 1.7, "DD-r²SCAN": 1.6, "r²SCAN": 1.8}, "relaxation_volume_with_the_Fermi_level_at_the_conduction_band_Å3": {"HSE06": -0.1, "DD-r²SCAN": -0.5, "r²SCAN": -0.3}, "slopes_of_the_formation_energy": {"meV_per_%_of_biaxial_strain": {"(0 0 1)": {"HSE06": 22, "DD-r²SCAN": 22, "r²SCAN": 22}}, "meV_per_%_of_strain_under_uniaxial_stress": {"[1 0 0]": {"HSE06": 8, "DD-r²SCAN": 7, "r²SCAN": 7}}}}], "levels": [{"transition": "(+1/0)", "above_the_valence_band_eV": {"HSE06": 1.04, "DD-r²SCAN": 1.37, "r²SCAN": 0.48}, "growth_of_its_distance_from_the_valence_band_meV_per_GPa": {"HSE06": -6, "DD-r²SCAN": -6, "r²SCAN": -3}, "growth_of_its_distance_from_the_conduction_band_meV_per_GPa": {"HSE06": 16, "DD-r²SCAN": 19, "r²SCAN": 16}}, {"transition": "(0/-1)", "above_the_valence_band_eV": {"HSE06": 2.89, "DD-r²SCAN": 3.12, "r²SCAN": 2.15}, "growth_of_its_distance_from_the_valence_band_meV_per_GPa": {"HSE06": -2, "DD-r²SCAN": 0, "r²SCAN": -1}, "growth_of_its_distance_from_the_conduction_band_meV_per_GPa": {"HSE06": 13, "DD-r²SCAN": 13, "r²SCAN": 14}}], "agreement_of_the_methods": "Each of the defect's volumes and slopes has 3 methods. Of the 12 that aren't close to zero, they agree on every sign, and their range is a median 15% of the largest size. They agree on the order of the charges' volumes.", "series_in_HSE06": {"hydrostatic_pressure": {"volume_change_%": [-1.5, 0.0, 1.5], "pressure_GPa": [3.38, 0.0, -3.06], "band_gap_eV": [5.668, 5.627, 5.598], "charge_+1": {"change_in_formation_energy_meV": [53, 0, -69], "the_same_at_the_conduction_band_meV": [94, 0, -98], "mean_distance_from_Pt_to_its_6_nearest_O_Å": [1.985, 1.989, 1.993]}, "charge_0": {"change_in_formation_energy_meV": [34, 0, -47], "mean_distance_from_Pt_to_its_6_nearest_O_Å": [2.023, 2.027, 2.031]}, "charge_-1": {"change_in_formation_energy_meV": [32, 0, -32], "mean_distance_from_Pt_to_its_5_nearest_O_Å": [2.068, 2.075, 2.082]}, "(+1/0)_above_the_valence_band_eV": [1.017, 1.036, 1.059], "(0/-1)_above_the_valence_band_eV": [2.885, 2.887, 2.902]}, "biaxial_strain_on_(0 0 1)": {"strain_%": [-2.0, -1.0, 0.0, 1.0, 2.0], "stress_GPa": [-10.21, -4.89, 0.0, 4.36, 8.01], "volume_change_per_unit_strain": 1.42, "band_gap_eV": [5.648, 5.638, 5.627, 5.625, 5.643], "rise_of_the_valence_top_beyond_its_mean_slope_meV": [0, -1, 0, -4, -19], "charge_+1": {"change_in_formation_energy_meV": [56, 39, 0, -69, -173], "the_same_at_the_conduction_band_meV": [78, 50, 0, -70, -157], "mean_distance_from_Pt_to_its_6_nearest_O_Å": [1.984, 1.986, 1.989, 1.991, 1.991]}, "charge_0": {"change_in_formation_energy_meV": [7, 15, 0, -42, -116], "mean_distance_from_Pt_to_its_6_nearest_O_Å": [2.019, 2.023, 2.027, 2.029, 2.029]}, "charge_-1": {"change_in_formation_energy_meV": [-88, -32, 0, 17, 30], "mean_distance_from_Pt_to_its_5_nearest_O_Å": [2.062, 2.069, 2.075, 2.082, 2.087]}, "(+1/0)_above_the_valence_band_eV": [0.987, 1.013, 1.036, 1.063, 1.093], "(0/-1)_above_the_valence_band_eV": [2.792, 2.84, 2.887, 2.946, 3.033]}, "uniaxial_stress_along_[1 0 0]": {"strain_%": [-1.0, 0.0, 1.0], "stress_GPa": [-3.24, 0.0, 2.98], "volume_change_per_unit_strain": 0.55, "band_gap_eV": [5.607, 5.627, 5.648], "charge_+1": {"change_in_formation_energy_meV": [85, 0, -97], "the_same_at_the_conduction_band_meV": [65, 0, -76], "mean_distance_from_Pt_to_its_6_nearest_O_Å": [1.989, 1.989, 1.988]}, "charge_0": {"change_in_formation_energy_meV": [38, 0, -51], "mean_distance_from_Pt_to_its_6_nearest_O_Å": [2.027, 2.027, 2.026]}, "charge_-1": {"change_in_formation_energy_meV": [-11, 0, 5], "mean_distance_from_Pt_to_its_5_nearest_O_Å": [2.073, 2.075, 2.077]}, "(+1/0)_above_the_valence_band_eV": [0.989, 1.036, 1.082], "(0/-1)_above_the_valence_band_eV": [2.839, 2.887, 2.943]}}, "run_times": ["HSE06 relaxation and search for lower states of the perfect supercell, in the DFT code (144 atoms): 38 s on one H100.", "HSE06 relaxation and search for lower states, in the DFT code, 3 runs (144 atoms): 37 to 43 s each on one H200.", "HSE06 relaxations and searches for lower states under strain of the perfect supercell, in the DFT code, 2 runs (144 atoms): 71 to 140 s each on one H200.", "HSE06 relaxations and searches for lower states under strain of the perfect supercell, in the DFT code (144 atoms): 72 s on one H100.", "HSE06 relaxations and searches for lower states under strain, in the DFT code, 3 runs (144 atoms): 229 to 359 s each on one H200.", "DD-r²SCAN relaxation and search for lower states of the perfect supercell, in the DFT code (144 atoms): 51 s on one H100.", "DD-r²SCAN relaxation and search for lower states, in the DFT code, 3 runs (144 atoms): 46 to 62 s each on one H200.", "r²SCAN relaxation and search for lower states of the perfect supercell, in the DFT code (144 atoms): 185 s on 8 vCPUs (AMD EPYC).", "r²SCAN relaxation and search for lower states, in the DFT code, 3 runs (144 atoms): 246 to 618 s each on 8 vCPUs (AMD EPYC, Intel Xeon)."]}